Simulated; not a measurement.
{"material": "amorphous Al₄₁Si₃₅La₂₄ oxynitride with 34% N", "family": "silicate, aluminate and oxynitride glasses", "design": {"Al": 41, "Mg": 0, "Sr": 0, "La": 24, "Y": 0, "Sc": 0, "Ta": 0, "Ti": 0, "nitrogen": 34}, "nominal_atomic_percent": {"Al": 16.86, "Si": 14.39, "La": 9.87, "O": 38.86, "N": 20.02}, "method": "One small cell of this glass, which a learned potential quenched from the melt. r²SCAN in the DFT code relaxed the atoms without spin, in a cell whose volume the potential had set, and HSE06 was run on the result. A gap lies between a cell's highest filled and lowest empty levels at Γ, so tail and defect states count. The formation energy is from the elements' crystals and O₂ and N₂ molecules, with no correction. The quench is many orders of magnitude faster than any real melt's, and the glass has no hydrogen or pores, so a deposited film may be denser or lighter. This composition may crystallise, unmix or lose nitrogen when it is really melted.", "check_against_measurements": "None of these values has been checked against measurements.", "atoms_in_the_cell": {"Al": 13, "La": 8, "N": 15, "O": 31, "Si": 11}, "shows_crystalline_order": false, "formation_energy_ev_per_atom": -2.561, "r2scan_gap_ev": 2.571, "hse06_gap_ev": 3.588, "relaxation": {"converged": true, "steps": 8, "energy_change_ev": -0.148, "largest_force_left_ev_per_angstrom": 0.017}, "structure_from_the_learned_potential": {"cubic_cell_side_angstrom": 10.095, "positions_angstrom": {"Al": [[0.765, 4.473, 8.987], [9.023, 2.094, 8.085], [1.662, 1.486, 7.782], [0.732, 9.219, 9.665], [0.234, 1.352, 3.059], [6.495, 8.058, 4.35], [8.274, 4.959, 7.668], [0.309, 7.238, 7.387], [8.601, 3.313, 1.067], [8.104, 9.318, 1.973], [2.911, 4.16, 6.73], [1.053, 5.786, 4.656], [8.667, 6.369, 2.864]], "La": [[6.77, 6.181, 0.297], [6.381, 1.66, 3.721], [9.246, 9.645, 5.485], [5.705, 2.685, 8.37], [2.078, 2.515, 0.633], [3.135, 8.226, 5.759], [3.201, 6.758, 1.536], [5.57, 5.128, 5.065]], "N": [[1.93, 3.331, 8.061], [7.565, 1.147, 8.449], [6.739, 0.08, 0.909], [6.894, 3.139, 1.722], [4.204, 0.341, 4.48], [4.593, 2.233, 0.53], [1.753, 4.419, 3.198], [9.782, 9.641, 2.955], [1.523, 5.058, 0.487], [9.081, 4.937, 1.782], [0.494, 6.721, 2.988], [2.125, 1.574, 3.064], [4.473, 3.336, 3.191], [6.791, 8.449, 8.794], [2.324, 8.77, 3.411]], "O": [[8.943, 8.212, 7.382], [5.373, 1.948, 6.139], [1.306, 8.39, 1.019], [9.838, 2.192, 1.654], [9.074, 9.477, 10.089], [4.903, 7.31, 4.325], [9.748, 4.757, 4.996], [7.997, 7.566, 1.728], [4.617, 4.406, 7.059], [7.478, 6.593, 4.129], [2.483, 5.544, 5.724], [7.245, 6.248, 7.017], [9.889, 5.647, 8.025], [9.547, 3.239, 9.405], [2.973, 2.846, 5.317], [7.227, 4.467, 8.958], [9.361, 1.999, 4.501], [8.63, 3.391, 6.838], [7.204, 9.478, 3.576], [1.322, 8.202, 8.365], [0.686, 7.396, 5.666], [2.953, 0.744, 6.843], [4.666, 10.068, 9.302], [4.889, 5.001, 1.083], [1.484, 0.718, 9.389], [4.503, 7.987, 7.499], [0.067, 1.135, 7.111], [4.697, 7.528, 0.041], [6.927, 8.689, 5.966], [7.328, 3.627, 4.694], [4.078, 10.033, 1.804]], "Si": [[7.352, 7.864, 7.294], [5.105, 0.587, 0.696], [2.821, 3.135, 3.607], [5.249, 3.464, 1.604], [3.165, 0.125, 3.177], [5.049, 8.522, 8.891], [3.914, 1.415, 5.714], [8.858, 3.45, 5.156], [7.582, 9.936, 9.488], [0.872, 8.435, 2.62], [0.671, 5.146, 1.982]]}}, "structure_relaxed_by_dft": {"cubic_cell_side_angstrom": 10.095, "positions_angstrom": {"Al": [[0.733, 4.474, 9.002], [9.026, 2.083, 8.083], [1.687, 1.532, 7.789], [0.755, 9.247, 9.655], [0.226, 1.34, 3.059], [6.488, 8.06, 4.364], [8.275, 4.963, 7.653], [0.309, 7.255, 7.386], [8.584, 3.313, 1.092], [8.097, 9.314, 1.973], [2.904, 4.196, 6.726], [1.066, 5.806, 4.653], [8.689, 6.408, 2.868]], "La": [[6.774, 6.039, 0.422], [6.344, 1.668, 3.681], [9.165, 9.679, 5.504], [5.698, 2.698, 8.362], [2.091, 2.531, 0.651], [3.155, 8.24, 5.794], [3.136, 6.687, 1.435], [5.531, 5.101, 5.065]], "N": [[1.928, 3.38, 8.063], [7.57, 1.107, 8.391], [6.768, 0.105, 0.898], [6.845, 3.238, 1.659], [4.2, 0.361, 4.502], [4.578, 2.189, 0.489], [1.741, 4.416, 3.171], [9.77, 9.633, 2.968], [1.49, 5.052, 0.495], [9.054, 4.952, 1.791], [0.509, 6.726, 2.978], [2.111, 1.56, 3.058], [4.439, 3.303, 3.14], [6.828, 8.414, 8.814], [2.33, 8.767, 3.435]], "O": [[8.944, 8.214, 7.352], [5.388, 2.036, 6.069], [1.305, 8.42, 1.025], [9.804, 2.187, 1.674], [9.101, 9.501, 10.07], [4.911, 7.291, 4.402], [9.784, 4.748, 5.033], [8.008, 7.574, 1.713], [4.603, 4.428, 7.066], [7.485, 6.615, 4.117], [2.527, 5.575, 5.69], [7.258, 6.239, 6.978], [9.881, 5.664, 8.031], [9.54, 3.228, 9.411], [2.971, 2.875, 5.3], [7.215, 4.467, 8.924], [9.372, 2.0, 4.51], [8.622, 3.385, 6.83], [7.197, 9.488, 3.589], [1.335, 8.218, 8.353], [0.72, 7.397, 5.677], [3.03, 0.821, 6.899], [4.663, 9.978, 9.334], [4.745, 4.931, 1.0], [1.515, 0.751, 9.391], [4.514, 7.918, 7.554], [0.103, 1.143, 7.117], [4.761, 7.471, 0.095], [6.918, 8.687, 5.986], [7.35, 3.628, 4.651], [4.165, 10.038, 1.886]], "Si": [[7.359, 7.838, 7.298], [5.104, 0.555, 0.69], [2.792, 3.126, 3.599], [5.19, 3.439, 1.561], [3.163, 0.123, 3.198], [5.091, 8.446, 8.93], [3.929, 1.464, 5.708], [8.865, 3.456, 5.152], [7.609, 9.923, 9.476], [0.884, 8.448, 2.632], [0.642, 5.143, 1.988]]}}, "run_times": ["a learned potential's quench at 7 K/ps in LAMMPS, 4 melts to a run, 4 runs (399 to 401 atoms): 3,296 to 3,899 s each on 4 vCPUs (AMD EPYC, Intel Xeon).", "a learned potential's quench of 6 small cells in LAMMPS (80 atoms): 234 s on 4 vCPUs (AMD EPYC).", "r²SCAN relaxation, 6 runs (78 to 80 atoms): 48 to 81 s each on 16 vCPUs (AMD EPYC, Intel Xeon).", "r²SCAN single point, 6 runs (78 to 80 atoms): 6 to 11 s each on 16 vCPUs (AMD EPYC, Intel Xeon).", "HSE06 single point, 6 runs (78 to 80 atoms): 14 to 23 s each on 16 vCPUs (AMD EPYC)."]}